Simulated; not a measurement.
{"series": "Diffusion of C along grain boundaries of Ni (fcc)", "what_changes": "the boundary", "about": "These values are gathered from the members' own records, and the series may have further members that aren't given here. A pair of members is compared in the methods that have both. The methods disagree on it if two put it in opposite orders, each by more than any stated margin, and it's otherwise too close to tell if one is within that margin. Signs are counted likewise. A percentage is null where the mean size is within the margin. Agreement between methods doesn't show that they're right.", "quantities": [{"quantity": "activation energy in the easiest direction, in eV", "methods_and_checks": ["Each activation energy counts from the lowest state in its own cell, so a boundary that binds the mover can have a higher one than the crystal and still carry more. H, B, C, N and O were made to travel only as interstitials. This sort missed its lab check, of activation energies in metals. Differences between guests in one metal were off by 0.41 eV, or 148% of their measured size. Differences between metals' self-diffusion were off by 0.50 eV, or 54% of their measured size. Most guests' measurements are of the triple product, which includes segregation, and were compared with the route's top over the guest in the perfect crystal. The median of three of our higher-energy boundaries stood for a polycrystal. Each was taken in its easiest direction, though a real polycrystal needs the harder ones too."], "members": [{"member": "Σ11 (113)[1-10] symmetric tilt boundary"}, {"member": "Σ5 (310)[001] symmetric tilt boundary"}, {"member": "Σ5 (210)[001] symmetric tilt boundary"}]}, {"quantity": "segregation energy of the lowest state, in eV (negative where it's bound)", "methods_and_checks": ["Each activation energy counts from the lowest state in its own cell, so a boundary that binds the mover can have a higher one than the crystal and still carry more. H, B, C, N and O were made to travel only as interstitials. This sort missed its lab check, of activation energies in metals. Differences between guests in one metal were off by 0.41 eV, or 148% of their measured size. Differences between metals' self-diffusion were off by 0.50 eV, or 54% of their measured size. Most guests' measurements are of the triple product, which includes segregation, and were compared with the route's top over the guest in the perfect crystal. The median of three of our higher-energy boundaries stood for a polycrystal. Each was taken in its easiest direction, though a real polycrystal needs the harder ones too."], "members": [{"member": "Σ11 (113)[1-10] symmetric tilt boundary"}, {"member": "Σ5 (310)[001] symmetric tilt boundary"}, {"member": "Σ5 (210)[001] symmetric tilt boundary"}]}, {"quantity": "activation energy in the easiest direction less the perfect crystal's, in eV", "methods_and_checks": ["Each activation energy counts from the lowest state in its own cell, so a boundary that binds the mover can have a higher one than the crystal and still carry more. H, B, C, N and O were made to travel only as interstitials. This sort missed its lab check, of activation energies in metals. Differences between guests in one metal were off by 0.41 eV, or 148% of their measured size. Differences between metals' self-diffusion were off by 0.50 eV, or 54% of their measured size. Most guests' measurements are of the triple product, which includes segregation, and were compared with the route's top over the guest in the perfect crystal. The median of three of our higher-energy boundaries stood for a polycrystal. Each was taken in its easiest direction, though a real polycrystal needs the harder ones too."], "members": [{"member": "Σ11 (113)[1-10] symmetric tilt boundary"}, {"member": "Σ5 (310)[001] symmetric tilt boundary"}, {"member": "Σ5 (210)[001] symmetric tilt boundary"}]}, {"quantity": "activation energy of that mover's dilute flux in the easiest direction less the perfect crystal's, in eV (with the segregation energy counted)", "methods_and_checks": ["Each activation energy counts from the lowest state in its own cell, so a boundary that binds the mover can have a higher one than the crystal and still carry more. H, B, C, N and O were made to travel only as interstitials. This sort missed its lab check, of activation energies in metals. Differences between guests in one metal were off by 0.41 eV, or 148% of their measured size. Differences between metals' self-diffusion were off by 0.50 eV, or 54% of their measured size. Most guests' measurements are of the triple product, which includes segregation, and were compared with the route's top over the guest in the perfect crystal. The median of three of our higher-energy boundaries stood for a polycrystal. Each was taken in its easiest direction, though a real polycrystal needs the harder ones too."], "members": [{"member": "Σ11 (113)[1-10] symmetric tilt boundary"}, {"member": "Σ5 (310)[001] symmetric tilt boundary"}, {"member": "Σ5 (210)[001] symmetric tilt boundary"}]}]}